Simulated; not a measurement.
{"series": "Pairs of Nb on a site of Zr with a defect on a site of O in monoclinic ZrO2, at the charge 0", "what_changes": "the partner", "about": "These values are gathered from the members' own records, and the series may have further members that aren't given here. A pair of members is compared in the methods that have both. The methods disagree on it if two put it in opposite orders, each by more than any stated margin, and it's otherwise too close to tell if one is within that margin. Signs are counted likewise. A percentage is null where the mean size is within the margin. Agreement between methods doesn't show that they're right.", "quantities": [{"quantity": "the relaxation volume, in Å³", "methods_and_checks": ["Plane-wave PAW DFT, from supercells' stresses, with each method on its own lattice. Against measurements, and as a share of their mean size, HSE06 missed the volumes of 12 dopants in Si, Ge, GaAs and diamond by 20% on average, the pressure shifts of 16 levels in Si, Ge, GaAs and InP by 19%, and the traceless dipoles of 6 defects in Si and diamond by 26%, with every clear sign right. Most of those levels' shifts are largely the band's own. No other host was checked, and so no oxide or nitride."], "members": [{"member": "Cl on a site of O", "HSE06": 3.4, "DD-r²SCAN": 1.5, "r²SCAN": 1.9}, {"member": "F on a site of O", "HSE06": 1.2, "DD-r²SCAN": 2.4, "r²SCAN": 2.0}, {"member": "N on a site of O", "HSE06": -2.9, "DD-r²SCAN": -2.5, "r²SCAN": -2.4}, {"member": "a vacancy of O", "HSE06": -3.2, "DD-r²SCAN": -3.2, "r²SCAN": -3.5}], "agreement": {"margin": 0.7, "all methods": {"on_each_member's_sign": {"agree": 4, "disagree": 0}, "on_each_pair's_order": {"agree": 4, "disagree": 1, "too_close_to_tell": 1}}, "DD-r²SCAN against HSE06": {"on_each_member's_sign": {"agree": 4, "disagree": 0}, "on_each_pair's_order": {"agree": 4, "disagree": 1, "too_close_to_tell": 1}, "mean_difference": -0.075, "mean_absolute_difference_as_percent_of_the_mean_size": 32.7, "mean_absolute_difference_in_changes_between_members_as_percent_of_their_mean_size": 40.6}, "r²SCAN against HSE06": {"on_each_member's_sign": {"agree": 4, "disagree": 0}, "on_each_pair's_order": {"agree": 4, "disagree": 0, "too_close_to_tell": 2}, "mean_difference": -0.125, "mean_absolute_difference_as_percent_of_the_mean_size": 29.0, "mean_absolute_difference_in_changes_between_members_as_percent_of_their_mean_size": 32.2}}}]}